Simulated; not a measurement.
{"material": "amorphous Al₅₁Y₂₉Si₂₀ oxide", "family": "silicate, aluminate and oxynitride glasses", "design": {"Al": 51, "Mg": 0, "Sr": 0, "La": 0, "Y": 29, "Sc": 0, "Ta": 0, "Ti": 0, "nitrogen": 0}, "nominal_atomic_percent": {"Al": 19.61, "Y": 11.15, "Si": 7.69, "O": 61.54}, "method": "One small cell of this glass, which a learned potential quenched from the melt. r²SCAN in the DFT code relaxed the atoms without spin, in a cell whose volume the potential had set, and HSE06 was run on the result. A gap lies between a cell's highest filled and lowest empty levels at Γ, so tail and defect states count. The formation energy is from the elements' crystals and O₂ and N₂ molecules, with no correction. The quench is many orders of magnitude faster than any real melt's, and the glass has no hydrogen or pores, so a deposited film may be denser or lighter. This composition may crystallise or unmix when it is really melted.", "check_against_measurements": "None of these values has been checked against measurements.", "atoms_in_the_cell": {"Al": 15, "O": 48, "Si": 6, "Y": 9}, "shows_crystalline_order": false, "formation_energy_ev_per_atom": -3.306, "r2scan_gap_ev": 4.263, "hse06_gap_ev": 5.332, "relaxation": {"converged": true, "steps": 5, "energy_change_ev": -0.058, "largest_force_left_ev_per_angstrom": 0.052}, "structure_from_the_learned_potential": {"cubic_cell_side_angstrom": 10.018, "positions_angstrom": {"Al": [[2.541, 7.845, 4.904], [9.97, 5.97, 0.598], [3.447, 9.641, 7.462], [0.664, 0.772, 8.47], [8.131, 1.792, 4.939], [7.37, 9.384, 3.305], [9.944, 0.524, 1.602], [4.71, 9.708, 4.705], [9.849, 3.353, 7.049], [4.58, 1.344, 2.589], [2.926, 3.028, 7.456], [5.335, 1.712, 6.975], [9.105, 2.947, 9.917], [7.86, 6.218, 2.955], [6.818, 3.351, 2.232]], "O": [[5.273, 9.919, 6.392], [5.2, 2.937, 2.736], [6.824, 7.572, 8.261], [1.046, 9.228, 1.237], [8.068, 0.025, 4.789], [7.354, 0.136, 9.233], [4.887, 5.901, 8.762], [0.15, 4.198, 0.513], [7.202, 5.155, 6.109], [1.42, 8.453, 3.714], [4.804, 3.519, 6.768], [1.072, 6.555, 1.791], [7.663, 2.79, 3.616], [4.101, 5.2, 4.303], [8.56, 3.357, 8.312], [3.627, 1.026, 4.229], [6.941, 7.683, 3.248], [9.651, 2.326, 5.62], [9.931, 1.38, 10.017], [8.421, 6.29, 1.338], [5.895, 2.171, 8.65], [3.6, 1.395, 7.343], [4.199, 8.068, 4.389], [3.216, 8.051, 1.806], [8.919, 5.738, 4.207], [2.278, 6.408, 8.857], [9.63, 7.069, 9.295], [8.411, 9.705, 1.912], [5.767, 0.129, 3.346], [2.334, 3.677, 5.909], [4.366, 8.647, 8.662], [6.543, 5.051, 2.733], [5.375, 0.81, 0.885], [2.431, 8.726, 6.389], [5.772, 7.587, 0.606], [8.827, 7.37, 6.311], [3.608, 5.279, 1.023], [6.811, 2.16, 6.074], [2.131, 9.885, 8.722], [7.419, 2.598, 0.681], [1.925, 4.006, 3.519], [1.135, 2.391, 7.814], [9.84, 5.06, 6.66], [3.107, 3.866, 9.009], [0.47, 1.752, 2.665], [1.972, 6.247, 5.326], [3.063, 1.541, 1.631], [9.686, 9.612, 7.676]], "Si": [[5.421, 7.47, 9.044], [6.508, 1.323, 9.888], [2.572, 4.851, 4.766], [1.614, 8.003, 2.178], [3.393, 5.428, 9.429], [8.689, 5.842, 5.786]], "Y": [[2.16, 3.512, 1.411], [4.828, 6.712, 2.581], [7.982, 8.191, 0.221], [5.811, 3.905, 4.757], [7.744, 9.179, 6.924], [6.495, 4.26, 7.964], [3.322, 9.728, 0.453], [0.798, 7.431, 7.536], [1.563, 1.952, 4.417]]}}, "structure_relaxed_by_dft": {"cubic_cell_side_angstrom": 10.018, "positions_angstrom": {"Al": [[2.521, 7.86, 4.899], [9.98, 5.973, 0.599], [3.44, 9.648, 7.447], [0.681, 0.773, 8.49], [8.123, 1.796, 4.93], [7.382, 9.388, 3.311], [9.971, 0.524, 1.618], [4.704, 9.708, 4.694], [9.847, 3.357, 7.044], [4.581, 1.335, 2.592], [2.924, 3.044, 7.459], [5.317, 1.716, 6.936], [9.11, 2.939, 9.904], [7.88, 6.207, 2.958], [6.81, 3.337, 2.228]], "O": [[5.275, 9.924, 6.38], [5.197, 2.932, 2.729], [6.833, 7.581, 8.281], [1.051, 9.219, 1.226], [8.068, 0.027, 4.803], [7.384, 0.147, 9.2], [4.885, 5.901, 8.79], [0.147, 4.193, 0.501], [7.206, 5.159, 6.144], [1.397, 8.46, 3.713], [4.792, 3.529, 6.765], [1.055, 6.553, 1.809], [7.67, 2.792, 3.604], [4.104, 5.206, 4.291], [8.551, 3.336, 8.3], [3.623, 1.019, 4.219], [6.959, 7.679, 3.239], [9.638, 2.325, 5.63], [9.943, 1.379, 0.01], [8.42, 6.285, 1.331], [5.866, 2.152, 8.629], [3.582, 1.407, 7.29], [4.185, 8.064, 4.386], [3.206, 8.038, 1.834], [8.909, 5.713, 4.229], [2.271, 6.395, 8.87], [9.635, 7.096, 9.311], [8.428, 9.72, 1.924], [5.772, 0.12, 3.345], [2.326, 3.696, 5.915], [4.367, 8.635, 8.624], [6.553, 5.048, 2.721], [5.407, 0.8, 0.88], [2.4, 8.748, 6.383], [5.735, 7.627, 0.603], [8.84, 7.382, 6.303], [3.589, 5.276, 1.041], [6.789, 2.173, 6.041], [2.154, 9.896, 8.74], [7.422, 2.611, 0.658], [1.947, 3.986, 3.521], [1.131, 2.403, 7.829], [9.834, 5.077, 6.695], [3.109, 3.865, 9.019], [0.488, 1.77, 2.663], [1.968, 6.249, 5.309], [3.078, 1.507, 1.607], [9.709, 9.61, 7.68]], "Si": [[5.419, 7.476, 9.037], [6.513, 1.317, 9.86], [2.58, 4.854, 4.764], [1.601, 8.004, 2.182], [3.381, 5.419, 9.45], [8.691, 5.844, 5.807]], "Y": [[2.148, 3.464, 1.425], [4.823, 6.705, 2.578], [7.981, 8.196, 0.243], [5.829, 3.921, 4.753], [7.755, 9.186, 6.916], [6.471, 4.266, 7.985], [3.368, 9.685, 0.46], [0.792, 7.432, 7.552], [1.556, 1.942, 4.446]]}}, "run_times": ["a learned potential's quench at 7 K/ps in LAMMPS, 4 melts to a run, 4 runs (398 to 403 atoms): 3,004 to 3,805 s each on 4 vCPUs (AMD EPYC, Intel Xeon).", "a learned potential's quench of 6 small cells in LAMMPS (78 atoms): 220 s on 4 vCPUs (AMD EPYC).", "r²SCAN relaxation, 6 runs (78 atoms): 13 to 44 s each on 16 vCPUs (AMD EPYC).", "r²SCAN single point, 6 runs (78 atoms): 5 to 11 s each on 16 vCPUs (AMD EPYC).", "HSE06 single point, 6 runs (78 atoms): 15 to 39 s each on 16 vCPUs (AMD EPYC, Intel Xeon)."]}